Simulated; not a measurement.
{"formula": "Ra2MgMoO6", "space_group": "Fm-3m", "property": "orbital make-up of the electronic states", "method": {"name": "r²SCAN, with Löwdin's projections of the states", "program": "our DFT code", "known_error": "In our tests on 61 crystals, our DFT code and VASP agreed within 0.05 eV on a centre and 1 point on a share nine times in ten, but another choice of orbitals often changes a share by 10 to 60% of itself, and typically moves a centre by 0.1 eV, or by 0.3 for an early metal's d and 0.7 for a metal's p."}, "notes": ["Our DFT code projects the states on free atoms' orbitals, made orthogonal by Löwdin's method, and our own script averages over energy, so counts and shares are approximate.", "A shell's centre is the mean energy of the middle 80% of its filled states, over all its element's atoms, and its marks are the means around their 10% and 90% points. Its count includes its share of the bonds, so a formally empty shell has one too.", "What a shell has below the lowest energy that is counted, as in the 2s bands of N, O and F, is left out, so its count can be short.", "Energies are from the valence-band top, and states are counted down to −12 eV. A shell may have gaps between its marks, so its centre is a mean and needn't be a level. Weight in a distant band can pull a mark far out, and the centre too.", "The shares of the highest filled and the lowest empty state are means over any states that are degenerate with them. Those within 0.3 eV can differ, since a flatter band nearby can outweigh that state.", "The rest of the states lies in shells that aren't named, such as most elements' outer s, or in no orbital, as between the atoms. Most metals' empty p shells aren't projected on, so their neighbours' counts and shares take in part of that weight.", "The empty d shell of Ra is projected on for the shares, and not for the counts.", "The d shell of Ra is wide enough to take in part of the neighbours' states, so its weight in the filled states can be too high.", "The values leave out spin–orbit coupling.", "The remaining notes are on the crystal's structure and ground state.", "Nearly all the compounds of Ra from which the hull is built are copies of like elements' compounds, so a missing competing phase is likelier than usual.", "The gap in r²SCAN is typically 20 to 30% too narrow, by our tests."], "values": {"filled_shells": {"Mo 4d": {"electrons_per_atom": 3.4, "centre_eV": -3.71, "lower_mark_eV": -5.4, "upper_mark_eV": -2.9}, "O 2p": {"electrons_per_atom": 5.1, "centre_eV": -1.76, "lower_mark_eV": -4.3, "upper_mark_eV": -0.3}}, "shares_within_0.3_eV_of_the_valence_band_top_percent": {"O 2p": 95, "Ra 6d": 1, "the rest": 3}, "shares_within_0.3_eV_of_the_conduction_band_bottom_percent": {"Mo 4d": 63, "O 2p": 23, "Ra 6d": 9, "the rest": 4}, "shares_of_the_highest_filled_state_percent": {"O 2p": 99, "the rest": 1}, "shares_of_the_lowest_empty_state_percent": {"Mo 4d": 67, "O 2p": 18, "Ra 6d": 11, "the rest": 4}}, "structure": {"cell": {"a": 8.227}, "sites": [["Ra", "8c", 0.25, 0.25, 0.25], ["Mg", "4a", 0, 0, 0], ["Mo", "4b", 0.5, 0.5, 0.5], ["O", "24e", 0.2643, 0, 0]], "relaxed_in": "r²SCAN", "starting_structure": "a guess, made by putting other elements into another crystal's structure, with its cell estimated from like compounds, by learned potentials and a fit to DFT's volumes"}, "ground_state": {"method": "r²SCAN", "program": "our DFT code", "energy_above_hull_meV_per_atom": 0, "magnetic_order": "none"}, "run_times": {"this_property": ["Our DFT code, r²SCAN single point with density of states, 2 runs (10 atoms, 6×6×6 k-mesh, 12×12×12 k-mesh for the density of states): 7 s each on 16 vCPUs (AMD EPYC).", "Of these, the runs added for the analysis of the shells (methods run: r²SCAN) used 1.9 vCPU-minutes.", "Of these, the runs added for the analysis of the band edges (methods run: r²SCAN) used 1.9 vCPU-minutes.", "A calculation may also rest on runs that weren't added for it."]}}